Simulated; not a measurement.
{"reaction": "Co(CH2CHCH2)(CO)3 + SiH(CH3)3 → CoH(CO)3 + Si(CH2CHCH2)(CH3)3", "what": "Exchange of ligands in the gas: CH2CHCH2 on Co changes places with H on the Si of SiH(CH3)3.", "abbreviations": {"CH2CHCH2": "allyl"}, "about": "One reaction of two uncharged molecules in the gas. The first is a precursor for atomic layer or chemical vapour deposition, a fragment of one or the product of its earlier exchanges, and the other a co-reactant, etchant, by-product or radical that it may meet. Such reactions run where doses overlap, and are only analogues of those on a surface. The reaction was listed by rule, so the same pair may react faster in another way, and its molecules may never have been made. Each is taken as a monomer, though some, such as BH3 and many of Al's, dimerise. Formulas show which atoms are joined, and no multiple bonds.", "method": {"program": "PySCF 2.15.1, in Gaussian basis sets with density fitting. Elements beyond Kr have scalar-relativistic core potentials, and lighter ones no relativity.", "search": "The learned potential OrbMol-v2 searched each molecule's shapes, conformers and spins. It sought the path from random guesses with the bonds half made, and by drawing the free molecules together, and followed each saddle down on both sides. Isomers of one complex are taken to interconvert freely.", "structures": "The lowest few forms of each molecule and the lowest path's saddles were relaxed in ωB97X-D3(BJ), in def2-TZVP with def2-SVP on C and H. So were that path's intermediates, and the reactants' complex and the deepest one where the potential binds them by over 34 kJ/mol, in one whole spin. That functional also gave the harmonic vibrations (by finite differences), the dipoles, the Mayer bond orders and the Hirshfeld charges, whose free atoms are spherical, spin-restricted Hartree–Fock ones.", "energies": "Single points on those structures in def2-TZVPD, with no counterpoise correction. ωB97M-V is the main method, and each molecule has the spin that is lowest in it. Open shells are unrestricted, and so is a singlet saddle, pair's complex or molecule with a partly filled d shell, where ωB97X-D3(BJ) finds that lower. Those states were tested for stability only in that functional, from which the others start. The d⁰ molecules of Cr, Ru and Os were tested too, unless a doubt says otherwise, but are taken as open shells only where all four functionals prefer that by 8 kJ/mol or more, since exact exchange favours it. Other singlet molecules are restricted and untested. r²SCAN has no exact exchange, and usually puts barriers too low. Spin–orbit coupling is left out, but for the levels of free O, OH and halogen atoms, which are from separate first-order PBE0 runs in our DFT code.", "CCSD(T)": "On restricted Hartree–Fock orbitals with a frozen core, in def2-TZVPP, plus MP2's change on going to def2-QZVPP. It isn't extrapolated to a complete basis. Transition metals' outer s and p shells, and the d shells of Ga to Br and In to I, are correlated in these valence bases with no counterpoise correction, which overbinds their saddles and complexes (by up to 26 kJ/mol, or 39%, in a few tests in MP2).", "thermal_terms": "Ideal gases at 1 bar, of rigid rotors with unscaled harmonic vibrations, each in one conformer. The entropy of modes under about 100 cm⁻¹ is damped by Grimme's formula. All the methods share these terms.", "rates": "Transition-state theory from the free reactants over each saddle, with Eckart's tunnelling. That is in series with their meeting, as hard spheres 5 Å across, and with the products' parting, by detailed balance with such a meeting (or for a single product, with its falling apart at kT/h). They're forward rates, in the limit of high pressure, with any complex in a steady state. An error of 10 kJ/mol changes one eightfold at 300 °C. The shared entropies' error can be tenfold too, and isn't in the spread."}, "known_errors": ["Against measurements on small molecules, ωB97M-V missed three of our five marks. Its reaction enthalpies are off by 7 kJ/mol on average (8%) in 27 cases with no transition metal, which passed, and by 20 (24%) in 14 with one, which missed. Its 16 rates of abstraction are off threefold on average, which passed. Its 12 other rates are off twentyfold, and their changes between like cases by 106%, which missed. The worst are its only two of transition metals: Ti(NMe2)4 with NH3 is ten million times too slow, for no known reason, and Fe(CO)4 with H2, which changes spin, 20,000 times too fast. Its 20 activation energies are off by 7 kJ/mol (42%), which missed. In that order CCSD(T), which lacks that Ti case, is off by 6%, 16%, elevenfold, eightfold and 21%. Four more cases have no calculated rate. Nearly all the rates are of silanes and germanes, and none is of Mo, W, Ru, Rh or Ir, nor of an exchange between centres, a silylation, an addition to an oxo or a transfer of O.", "In 47 random cases with a rate, most of them small, a separate search from other random starts gave one over ten times higher in 1 (2%), by 300,000 times, and over ten times lower in 2.", "DFT refines only the potential's lowest saddle for a stage, unless that fails. "], "molecules": {"Co(CH2CHCH2)(CO)3": {"spin": "singlet", "reacting_bonds": ["Co–C 1.99 Å, order 0.48; summed over that group's 3 donor atoms, 1.93"], "charges_e": ["Co -0.02"], "dipole_D": 1.75, "symmetry_number": 1}, "SiH(CH3)3": {"spin": "singlet", "reacting_bonds": ["Si–H 1.49 Å, order 0.94"], "charges_e": ["Si +0.36"], "dipole_D": 0.64, "symmetry_number": 3}, "CoH(CO)3": {"spin": "singlet", "reacting_bonds": ["Co–H 1.50 Å, order 0.70"], "charges_e": ["Co -0.07"], "dipole_D": 0.45, "symmetry_number": 2}, "Si(CH2CHCH2)(CH3)3": {"spin": "singlet", "reacting_bonds": ["Si–C 1.89 Å, order 1.03"], "charges_e": ["Si +0.39"], "dipole_D": 0.63, "symmetry_number": 1}}, "reaction_enthalpy_at_298_K_kJ_mol": {"ωB97M-V": 55.7, "PW6B95-D3(BJ)": 57.1, "PBE0-D3(BJ)": 58.7, "r²SCAN-D4": 89.3, "CCSD(T)": 94.2, "range": "38.5 kJ/mol, 54% of their mean size", "signs": "agree"}, "of_which_zero_point_kJ_mol": -7.5, "reaction_entropy_at_298_K_J_mol_K": 37.5, "ωB97M-V_reaction_free_energy_at_1_bar_kJ_mol": {"100 °C": 41.9, "200 °C": 38.4, "300 °C": 34.8, "400 °C": 31.2}, "paths": [{"whole_spin": "singlet", "tries": 128, "path": "The lowest found. A lower one may exist.", "stages": [{"imaginary_mode_cm-1": "200i", "enthalpy_over_the_free_reactants_at_298_K_kJ_mol": {"ωB97M-V": 126.4, "PW6B95-D3(BJ)": 133.7, "PBE0-D3(BJ)": 129.6, "r²SCAN-D4": 140.5, "range": "14.1 kJ/mol, 11% of their mean size", "signs": "agree"}, "of_which_zero_point_kJ_mol": 3.1, "entropy_at_298_K_J_mol_K": -182.5, "parting": ["Co–C 2.18 Å, order 0.41; summed over that group's 3 donor atoms, 0.45", "Si–H 2.90 Å, order 0.00"], "forming": ["Co–H 1.47 Å, order 0.75", "Si–C 2.16 Å, order 0.59"], "other_bonds_between_the_two": ["Co–Si 2.48 Å, order 0.40"], "charge_on_the_first_reactants_atoms_e": -0.02, "structure_Å": "Co 0.00 0.00 0.00; C 1.49 0.55 -1.50; H 1.93 0.96 -0.59; H 1.63 1.38 -2.20; C 2.27 -0.65 -1.94; H 2.36 -1.45 -1.19; C 2.90 -0.82 -3.11; H 3.47 -1.73 -3.32; H 2.87 -0.06 -3.90; C 1.10 -0.41 1.40; O 1.71 -0.61 2.34; C -0.33 -1.69 -0.56; O -0.55 -2.77 -0.88; C -1.60 0.48 0.54; O -2.60 0.85 0.95; C 0.10 0.66 -4.06; H 0.95 1.31 -4.30; H -0.74 0.95 -4.72; H 0.37 -0.38 -4.31; Si -0.51 0.84 -2.28; H 0.14 1.38 0.50; C -2.16 -0.08 -2.47; H -2.83 -0.03 -1.61; H -2.00 -1.14 -2.72; H -2.68 0.37 -3.33; C -0.85 2.66 -1.98; H 0.07 3.22 -1.78; H -1.54 2.81 -1.14; H -1.32 3.09 -2.88"}], "lowest_complexes_found": [{"what": "the products' complex", "enthalpy_over_the_free_reactants_at_298_K_kJ_mol": {"ωB97M-V": -33.0, "PW6B95-D3(BJ)": -19.8, "PBE0-D3(BJ)": -33.1, "r²SCAN-D4": -27.1, "range": "13.3 kJ/mol, 47% of their mean size", "signs": "agree"}, "entropy_at_298_K_J_mol_K": -178.8, "parting": ["Co–C 2.07 Å, order 0.59; summed over that group's 3 donor atoms, 1.16", "Si–H 4.70 Å, order 0.00"], "forming": ["Co–H 1.47 Å, order 0.75", "Si–C 1.89 Å, order 1.03"], "charge_on_the_first_reactants_atoms_e": -0.07}]}], "rates": {"°C": [100, 200, 300, 400], "log10_rate_constant_cm3_per_molecule_and_s": {"ωB97M-V": [-33.7, -29.8, -27.3, -25.5], "PW6B95-D3(BJ)": [-34.7, -30.6, -28.0, -26.1], "PBE0-D3(BJ)": [-34.1, -30.2, -27.6, -25.7], "r²SCAN-D4": [-35.7, -31.4, -28.6, -26.6], "range": [2.0, 1.6, 1.3, 1.1]}, "ωB97M-V_log10_chance_per_collision": [-24.2, -20.4, -17.9, -16.1], "ωB97M-V_limited_at_300_°C_by": "a saddle", "ωB97M-V_tunnelling_factor_at_the_highest_saddle": [1.0, 1.0, 1.0, 1.0]}, "doubts": ["Some of these results are doubtful; see the notes after them."], "notes_on_the_results": {"doubts": ["CCSD(T) is unsure for Co(CH2CHCH2)(CO)3, whose T1 diagnostic is 0.052.", "CCSD(T) is unsure for CoH(CO)3, whose T1 diagnostic is 0.051."]}, "run_times": ["search over shapes, conformers and spins, with the learned potential OrbMol-v2, 4 runs (8 to 21 atoms): 17 to 78 s each on 4 vCPUs (AMD EPYC, Intel Xeon).", "ωB97X-D3(BJ) relaxations and vibrations, and single points in four functionals, in PySCF, 2 runs (15 to 21 atoms): 797 to 2,497 s each on 8 vCPUs (AMD EPYC, Intel Xeon).", "ωB97X-D3(BJ) relaxations and vibrations, and single points in four functionals, in PySCF (14 atoms): 213 s on 4 vCPUs (AMD EPYC).", "ωB97X-D3(BJ) relaxations and vibrations, and single points in four functionals, in PySCF (8 atoms): 3,042 s on 16 vCPUs (AMD EPYC).", "search for a reaction's path, with the learned potential OrbMol-v2, 2 runs (29 atoms): 1,202 to 1,988 s each on 16 vCPUs (AMD EPYC).", "ωB97X-D3(BJ) saddle search and vibrations, and single points in four functionals, in PySCF (29 atoms): 5,675 s on 16 vCPUs (AMD EPYC).", "ωB97X-D3(BJ) relaxation of a complex, its vibrations, and single points in four functionals, in PySCF (29 atoms): 5,806 s on 16 vCPUs (AMD EPYC).", "CCSD(T) in a triple-zeta basis, and MP2 in that and a quadruple-zeta one, in PySCF, 2 runs (15 to 21 atoms): 2,741 to 4,518 s each on 32 vCPUs (AMD EPYC).", "CCSD(T) in a triple-zeta basis, and MP2 in that and a quadruple-zeta one, in PySCF (14 atoms): 525 s on 8 vCPUs (Intel Xeon).", "CCSD(T) in a triple-zeta basis, and MP2 in that and a quadruple-zeta one, in PySCF (8 atoms): 738 s on 16 vCPUs (AMD EPYC)."]}